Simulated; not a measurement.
{"material": "Pnnm RuSb₂(010) on F-43m ScNiSb(110)", "family": "junctions of semiconductors and insulators", "design": {"substrate": "ScNiSb", "film": "RuSb2", "fit": 1}, "method": "One abrupt interface between two stoichiometric slabs in vacuum, at 0 K, with the film strained to the substrate. Indices are on the axes of each space group's standard setting. Each crystal was relaxed beforehand in r²SCAN+rVV10 in VASP. The learned potential PET-MAD ranked its faces and endings, and with D3 chose the arrangement, and but for magnetic metals and some other magnets set the film's thinning and inner displacements and each slab's far face, which DFT holds as they are. r²SCAN+rVV10 in our DFT code (PAW, 480 eV, dipole correction) relaxed up to 6 Å on each side of the interface, and the same atoms of each slab alone, for up to three pairs of endings. The values are those of the pair with the highest work of separation less the cost of its two cuts, which is the potential's less what the bare slabs gain in DFT. Band edges are those of the unstrained bulk crystals in HSE06, plus any spin–orbit shift from r²SCAN in VASP, lined up by the atoms' potentials in each slab's middle, and followed to the interface along any field there.", "check_against_measurements": {"summary": "The valence offsets were compared with published measurements on 103 pairs, whatever face was measured, and the conduction offsets on 40, many of them derived from measured gaps. They were 0.91 and 0.93 eV off (root mean square). Half of the valence offsets were within 0.38 eV, but 19 missed by over 1 eV, and the worst by 3.9 eV. Sorted afterwards, those with a face that is said to be made neutral by a partly filled plane, or with a warning of a field, did no better than predicting no change, and those with a gap of over 6 eV were about 1.2 eV off. The work and the dipole are unchecked. About a fifth of the library was added after this comparison: most of its magnets, ordered alloys and semimetals, every crystal of over 24 atoms, and those with Pr, Nd or a noble gas.", "properties": {"valence offset": {"bar": "missed, with a mean error in a change of 0.92 eV, against a bar of 0.35 and 1.76 for predicting no change", "least_change_taken_as_resolved": "0.95 eV"}, "conduction offset": {"bar": "missed, with a mean error in a change of 0.70 eV, against a bar of 0.35 and 1.42 for predicting no change", "least_change_taken_as_resolved": "0.95 eV"}}}, "known_limit": "Our DFT code often warns that a k-mesh, which is shifted off Γ, lacks the crystal's symmetry. For 107 bulk crystals with that warning, the HSE06 gaps were within 0.1 eV of VASP's. Its effect on the slabs is untested.", "warnings": ["Nothing tests how far the two crystals would react in time, or whether this interface could be grown. Other faces, endings or oxygen contents can give very different values."], "caution": "Some of these results are doubtful; see the notes after them.", "substrate": {"formula": "ScNiSb", "space_group": "F-43m", "lattice_lengths_A": [6.066, 6.066, 6.066], "face": "(110)", "cells_in_the_ending": 1, "outer_planes_before_relaxing": "ScNiSb, ScNiSb at 2.1 Å", "on_the_relaxed_bare_face": "each element's outermost atom lies at a depth of 0.0 Å for Sb, 0.2 Å for Sc and 0.3 Å for Ni", "hse06_gap_eV": 0.36, "r2scan_rvv10_gap_without_spin_orbit_coupling_eV": 0.35, "spin_orbit_coupling_included": true, "bare_ionisation_energy_eV": 4.03, "bare_electron_affinity_eV": 3.67}, "film": {"formula": "RuSb2", "space_group": "Pnnm", "lattice_lengths_A": [5.96, 6.696, 3.201], "face": "(010)", "cells_in_the_ending": 1, "outer_planes_before_relaxing": "Sb, Ru at 0.9 Å, Sb at 1.9 Å", "on_the_relaxed_bare_face": "each element's outermost atom lies at a depth of 0.0 Å for Sb and 1.1 Å for Ru", "note": "The lattice lengths are the unstrained crystal's, and the bare levels the strained film's.", "hse06_gap_eV": 0.52, "r2scan_rvv10_gap_without_spin_orbit_coupling_eV": 0.17, "spin_orbit_coupling_included": true, "bare_ionisation_energy_eV": 5.33, "bare_electron_affinity_eV": 4.81}, "fit": "4 cells of RuSb₂(010) on 3 of ScNiSb(110), with [100] along [001], in 78.1 Å² and 183 atoms; the film is strained by +1.8% and +0.5% in the plane and −0.6% along its normal", "values": {"valence_offset_eV": -0.6, "conduction_offset_eV": -0.43, "work_of_separation_J_per_m2": 1.8, "shortest_distance_across_A": 2.48, "interface_dipole_eV": 0.71, "alignment": "a broken gap (type III), with the lower conduction edge in RuSb₂ and the higher valence edge in ScNiSb"}, "standard_errors": {"valence_offset_eV": 0.2, "conduction_offset_eV": 0.2, "interface_dipole_eV": 0.2}, "definitions": {"valence_offset_eV": "The film's valence edge less the substrate's.", "conduction_offset_eV": "The film's conduction edge less the substrate's.", "work_of_separation_J_per_m2": "The energy to part the interface into two relaxed slabs, with the film still strained.", "shortest_distance_across_A": "The shortest distance between an atom of the substrate and one of the film.", "interface_dipole_eV": "How far joining raises the film's levels against the substrate's, from where a common vacuum level puts them.", "standard_errors": "Rough allowances for tied endings, a field in a slab, charge in r²SCAN's bands or a semimetal's gap on the k-mesh. They aren't statistical, and leave out the method's own error."}, "search": ["the learned potential PET-MAD, with D3's dispersion, relaxed 32 placings, and has a work of separation of 1.94 J/m² for this one", "ScNiSb ends, before relaxing and in one cell of its face, in ScNiSb, ScNiSb at 2.1 Å", "RuSb₂ ends, before relaxing and in one cell of its face, in Sb, Ru at 0.9 Å, Sb at 1.9 Å"], "other_endings": [], "bonding": "shortest distance across 2.48 Å (Sb–Ni, the film's atom first); contacts within 1.17 times their covalent radii and 0.7 Å of both atoms' shortest: Sb–Ni 5.1 per nm² at 2.48–2.71 Å, Sb–Sc 6.4 per nm² at 2.74–3.17 Å, Ru–Sb 3.8 per nm² at 2.96–3.15 Å, Ru–Sc 2.6 per nm² at 3.26–3.31 Å", "structure": {"cell_A": [[0.0, 6.066, 0.0], [-12.867, 0.0, 0.0], [0.0, 0.0, 60.48]], "symbols": "Sc Ni Sb Sc Ni Sb Sc Ni Sb Sc Ni Sb Sc Ni Sb Sc Ni Sb Sc Ni Sb Sc Ni Sb Sc Ni Sb Sc Ni Sb Sc Ni Sb Sc Ni Sb Sc Ni Sb Sc Ni Sb Sc Ni Sb Sc Ni Sb Sc Ni Sb Sc Ni Sb Sc Ni Sb Sc Ni Sb Sc Ni Sb Sc Ni Sb Sc Ni Sb Sc Ni Sb Sc Ni Sb Sc Ni Sb Sc Ni Sb Sc Ni Sb Sc Ni Sb Sc Ni Sb Sc Ni Sb Sc Ni Sb Sc Ni Sb Sb Ru Sb Sb Ru Sb Sb Ru Sb Sb Ru Sb Sb Ru Sb Sb Ru Sb Sb Ru Sb Sb Ru Sb Sb Ru Sb Sb Ru Sb Sb Ru Sb Sb Ru Sb Sb Ru Sb Sb Ru Sb Sb Ru Sb Sb Ru Sb Sb Ru Sb Sb Ru Sb Sb Ru Sb Sb Ru Sb Sb Ru Sb Sb Ru Sb Sb Ru Sb Sb Ru Sb Sb Ru Sb Sb Ru Sb Sb Ru Sb Sb Ru Sb", "substrate_atoms": 99, "positions_from_the_learned_potential_A": [[-8.58, 6.03, 7.76], [-6.43, 4.45, 7.86], [-8.58, 3.01, 7.56], [-6.43, 3.03, 9.81], [-8.58, 1.51, 9.86], [-6.43, 0.01, 9.84], [-8.58, 0.0, 11.98], [-6.43, 4.55, 11.98], [-8.58, 3.03, 11.97], [-6.43, 3.03, 14.1], [-8.58, 1.52, 14.1], [-6.43, 0.0, 14.1], [-8.58, 6.07, 16.25], [-6.43, 4.55, 16.25], [-8.58, 3.03, 16.25], [-6.43, 3.03, 18.39], [-8.58, 1.52, 18.39], [-6.43, 0.0, 18.39], [-8.58, 0.0, 20.54], [-6.43, 4.55, 20.54], [-8.58, 3.03, 20.54], [-6.43, 3.03, 22.68], [-8.58, 1.52, 22.68], [-6.43, 0.0, 22.68], [-8.55, 0.01, 24.82], [-6.43, 4.56, 24.86], [-8.55, 3.04, 24.84], [-6.43, 3.03, 27.16], [-8.58, 1.54, 26.96], [-6.43, 6.04, 27.04], [-8.79, 6.07, 28.92], [-6.46, 4.6, 29.29], [-8.76, 2.97, 29.29], [-4.29, 6.03, 7.76], [-2.14, 4.45, 7.86], [-4.29, 3.01, 7.56], [-2.14, 3.03, 9.81], [-4.29, 1.51, 9.86], [-2.15, 0.01, 9.84], [-4.29, 0.0, 11.98], [-2.15, 4.55, 11.98], [-4.29, 3.03, 11.97], [-2.14, 3.03, 14.1], [-4.29, 1.52, 14.1], [-2.14, 0.0, 14.1], [-4.29, 6.07, 16.25], [-2.14, 4.55, 16.25], [-4.29, 3.03, 16.25], [-2.14, 3.03, 18.39], [-4.29, 1.52, 18.39], [-2.14, 0.0, 18.39], [-4.29, 0.0, 20.54], [-2.14, 4.55, 20.54], [-4.29, 3.03, 20.54], [-2.14, 3.03, 22.68], [-4.29, 1.52, 22.68], [-2.14, 0.0, 22.68], [-4.31, 0.01, 24.83], [-2.16, 4.53, 24.76], [-4.32, 3.04, 24.84], [-2.12, 3.01, 26.96], [-4.29, 1.54, 26.97], [-2.11, 6.05, 26.83], [-4.08, 0.0, 28.94], [-2.06, 4.55, 28.93], [-4.11, 2.98, 29.32], [-12.87, 6.03, 7.76], [-10.72, 4.45, 7.86], [-12.87, 3.01, 7.56], [-10.72, 3.03, 9.81], [-0.0, 1.51, 9.86], [-10.72, 0.01, 9.84], [-12.87, 0.0, 11.98], [-10.72, 4.55, 11.98], [-0.0, 3.03, 11.97], [-10.72, 3.03, 14.1], [0.0, 1.52, 14.1], [-10.72, 0.0, 14.1], [0.0, 6.07, 16.25], [-10.72, 4.55, 16.25], [0.0, 3.03, 16.25], [-10.72, 3.03, 18.39], [0.0, 1.52, 18.39], [-10.72, 0.0, 18.39], [0.0, 0.0, 20.54], [-10.72, 4.55, 20.54], [0.0, 3.03, 20.54], [-10.72, 3.03, 22.68], [0.0, 1.52, 22.68], [-10.72, 0.0, 22.68], [-0.0, 0.0, 24.75], [-10.71, 4.53, 24.75], [-0.0, 3.05, 24.79], [-10.74, 3.0, 26.94], [-0.0, 1.53, 26.88], [-10.76, 6.05, 26.82], [-12.87, 0.01, 28.91], [-10.81, 4.54, 28.9], [-12.86, 2.97, 29.22], [-1.65, 3.47, 52.92], [-0.04, 1.68, 51.82], [-1.65, 5.76, 51.07], [-0.04, 2.72, 49.52], [-1.65, 4.64, 48.63], [-0.04, 0.48, 47.69], [-1.65, 3.51, 46.23], [-0.04, 1.59, 45.3], [-1.65, 5.74, 44.36], [-0.04, 2.71, 42.9], [-1.65, 4.63, 41.97], [-0.04, 0.48, 41.03], [-1.65, 3.51, 39.58], [-0.04, 1.59, 38.64], [-1.65, 5.74, 37.71], [-0.04, 2.71, 36.25], [-1.65, 4.6, 35.25], [-0.03, 0.47, 34.27], [-1.68, 3.39, 32.78], [-12.79, 1.54, 31.75], [-1.81, 5.77, 31.13], [-4.87, 3.47, 52.92], [-3.26, 1.68, 51.82], [-4.86, 5.76, 51.07], [-3.26, 2.72, 49.52], [-4.87, 4.64, 48.63], [-3.26, 0.48, 47.69], [-4.87, 3.51, 46.23], [-3.26, 1.59, 45.3], [-4.87, 5.74, 44.36], [-3.26, 2.71, 42.9], [-4.87, 4.63, 41.97], [-3.26, 0.48, 41.03], [-4.87, 3.51, 39.58], [-3.26, 1.59, 38.64], [-4.87, 5.74, 37.71], [-3.26, 2.71, 36.25], [-4.85, 4.62, 35.36], [-3.25, 0.48, 34.35], [-4.88, 3.4, 33.09], [-3.54, 1.55, 31.89], [-5.09, 5.57, 31.42], [-8.09, 3.47, 52.92], [-6.47, 1.68, 51.82], [-8.08, 5.76, 51.07], [-6.48, 2.72, 49.52], [-8.09, 4.64, 48.63], [-6.48, 0.48, 47.69], [-8.08, 3.51, 46.23], [-6.47, 1.59, 45.3], [-8.08, 5.74, 44.36], [-6.48, 2.71, 42.9], [-8.08, 4.63, 41.97], [-6.48, 0.48, 41.03], [-8.08, 3.51, 39.58], [-6.47, 1.59, 38.64], [-8.08, 5.74, 37.71], [-6.48, 2.71, 36.25], [-8.11, 4.62, 35.36], [-6.48, 0.47, 34.53], [-8.09, 3.39, 33.1], [-6.49, 1.55, 32.25], [-7.9, 5.58, 31.44], [-11.3, 3.47, 52.92], [-9.69, 1.68, 51.82], [-11.3, 5.76, 51.07], [-9.69, 2.72, 49.52], [-11.3, 4.64, 48.63], [-9.69, 0.48, 47.69], [-11.3, 3.51, 46.23], [-9.69, 1.59, 45.3], [-11.3, 5.74, 44.36], [-9.69, 2.71, 42.9], [-11.3, 4.63, 41.97], [-9.69, 0.48, 41.03], [-11.3, 3.51, 39.58], [-9.69, 1.59, 38.64], [-11.3, 5.74, 37.71], [-9.69, 2.71, 36.25], [-11.31, 4.61, 35.27], [-9.71, 0.48, 34.37], [-11.26, 3.41, 32.85], [-9.51, 1.55, 31.93], [-11.08, 5.68, 31.12]], "relaxed_positions_A": [[-8.58, 6.03, 7.76], [-6.43, 4.45, 7.86], [-8.58, 3.01, 7.56], [-6.43, 3.03, 9.81], [-8.58, 1.51, 9.86], [-6.43, 0.01, 9.84], [-8.58, 0.0, 11.98], [-6.43, 4.55, 11.98], [-8.58, 3.03, 11.97], [-6.43, 3.03, 14.1], [-8.58, 1.52, 14.1], [-6.43, 0.0, 14.1], [-8.58, 6.07, 16.25], [-6.43, 4.55, 16.25], [-8.58, 3.03, 16.25], [-6.43, 3.03, 18.39], [-8.58, 1.52, 18.39], [-6.43, 0.0, 18.39], [-8.58, 0.0, 20.54], [-6.43, 4.55, 20.54], [-8.58, 3.03, 20.54], [-6.43, 3.03, 22.68], [-8.58, 1.52, 22.68], [-6.43, 0.0, 22.68], [-8.55, 0.01, 24.83], [-6.43, 4.56, 24.88], [-8.55, 3.04, 24.84], [-6.43, 3.06, 27.15], [-8.57, 1.54, 26.97], [-6.43, 6.08, 27.06], [-8.79, 6.06, 28.93], [-6.46, 4.64, 29.37], [-8.73, 2.96, 29.28], [-4.29, 6.03, 7.76], [-2.14, 4.45, 7.86], [-4.29, 3.01, 7.56], [-2.14, 3.03, 9.81], [-4.29, 1.51, 9.86], [-2.15, 0.01, 9.84], [-4.29, 0.0, 11.98], [-2.15, 4.55, 11.98], [-4.29, 3.03, 11.97], [-2.14, 3.03, 14.1], [-4.29, 1.52, 14.1], [-2.14, 0.0, 14.1], [-4.29, 6.07, 16.25], [-2.14, 4.55, 16.25], [-4.29, 3.03, 16.25], [-2.14, 3.03, 18.39], [-4.29, 1.52, 18.39], [-2.14, 0.0, 18.39], [-4.29, 0.0, 20.54], [-2.14, 4.55, 20.54], [-4.29, 3.03, 20.54], [-2.14, 3.03, 22.68], [-4.29, 1.52, 22.68], [-2.14, 0.0, 22.68], [-4.31, 0.01, 24.84], [-2.16, 4.54, 24.78], [-4.31, 3.04, 24.85], [-2.12, 3.02, 26.98], [-4.29, 1.55, 27.0], [-2.11, 6.06, 26.86], [-4.07, 0.01, 28.98], [-2.07, 4.57, 28.97], [-4.13, 2.98, 29.33], [-12.87, 6.03, 7.76], [-10.72, 4.45, 7.86], [-12.87, 3.01, 7.56], [-10.72, 3.03, 9.81], [-0.0, 1.51, 9.86], [-10.72, 0.01, 9.84], [-12.87, 0.0, 11.98], [-10.72, 4.55, 11.98], [-0.0, 3.03, 11.97], [-10.72, 3.03, 14.1], [0.0, 1.52, 14.1], [-10.72, 0.0, 14.1], [0.0, 6.07, 16.25], [-10.72, 4.55, 16.25], [0.0, 3.03, 16.25], [-10.72, 3.03, 18.39], [0.0, 1.52, 18.39], [-10.72, 0.0, 18.39], [0.0, 0.0, 20.54], [-10.72, 4.55, 20.54], [0.0, 3.03, 20.54], [-10.72, 3.03, 22.68], [0.0, 1.52, 22.68], [-10.72, 0.0, 22.68], [-0.0, -0.0, 24.77], [-10.71, 4.54, 24.77], [-0.01, 3.04, 24.8], [-10.74, 3.01, 26.94], [-0.0, 1.52, 26.89], [-10.76, 6.06, 26.84], [-12.86, -0.01, 28.92], [-10.79, 4.54, 28.93], [-12.85, 2.96, 29.22], [-1.65, 3.44, 52.96], [-0.04, 1.66, 51.86], [-1.65, 5.74, 51.11], [-0.04, 2.7, 49.56], [-1.65, 4.61, 48.67], [-0.04, 0.45, 47.73], [-1.65, 3.49, 46.27], [-0.04, 1.57, 45.34], [-1.65, 5.72, 44.4], [-0.04, 2.69, 42.95], [-1.65, 4.6, 42.01], [-0.04, 0.45, 41.08], [-1.65, 3.49, 39.62], [-0.04, 1.57, 38.68], [-1.65, 5.72, 37.75], [-0.04, 2.69, 36.29], [-1.64, 4.59, 35.28], [-0.02, 0.46, 34.29], [-1.67, 3.35, 32.79], [-12.68, 1.5, 31.8], [-1.79, 5.83, 31.17], [-4.87, 3.44, 52.96], [-3.26, 1.66, 51.86], [-4.86, 5.74, 51.11], [-3.26, 2.7, 49.56], [-4.87, 4.61, 48.67], [-3.26, 0.45, 47.73], [-4.86, 3.49, 46.27], [-3.26, 1.57, 45.34], [-4.86, 5.72, 44.4], [-3.26, 2.69, 42.95], [-4.87, 4.6, 42.01], [-3.26, 0.45, 41.08], [-4.86, 3.49, 39.62], [-3.26, 1.57, 38.68], [-4.86, 5.72, 37.75], [-3.26, 2.69, 36.29], [-4.85, 4.59, 35.39], [-3.25, 0.45, 34.36], [-4.88, 3.35, 33.14], [-3.64, 1.51, 31.9], [-5.1, 5.54, 31.47], [-8.08, 3.44, 52.96], [-6.47, 1.66, 51.86], [-8.08, 5.74, 51.11], [-6.48, 2.7, 49.56], [-8.09, 4.61, 48.67], [-6.47, 0.45, 47.73], [-8.08, 3.49, 46.27], [-6.47, 1.57, 45.34], [-8.08, 5.72, 44.4], [-6.47, 2.69, 42.95], [-8.08, 4.6, 42.01], [-6.47, 0.45, 41.08], [-8.08, 3.49, 39.62], [-6.47, 1.57, 38.68], [-8.08, 5.72, 37.75], [-6.47, 2.69, 36.29], [-8.11, 4.59, 35.4], [-6.48, 0.43, 34.58], [-8.1, 3.35, 33.15], [-6.54, 1.5, 32.31], [-7.91, 5.55, 31.48], [-11.3, 3.44, 52.96], [-9.69, 1.66, 51.86], [-11.3, 5.74, 51.11], [-9.69, 2.7, 49.56], [-11.3, 4.61, 48.67], [-9.69, 0.45, 47.73], [-11.3, 3.49, 46.27], [-9.69, 1.57, 45.34], [-11.3, 5.72, 44.4], [-9.69, 2.69, 42.95], [-11.3, 4.6, 42.01], [-9.69, 0.45, 41.08], [-11.3, 3.49, 39.62], [-9.69, 1.57, 38.68], [-11.3, 5.72, 37.75], [-9.69, 2.69, 36.29], [-11.3, 4.58, 35.31], [-9.71, 0.45, 34.4], [-11.26, 3.39, 32.91], [-9.48, 1.49, 31.96], [-11.08, 5.64, 31.14]], "largest_force_eV_per_A": 0.034}, "notes_on_the_results": {"warnings": ["In r²SCAN's narrower gaps the two crystals' bands overlap, so charge that passes between them may make the offsets too small."]}, "run_times": ["structure search with the learned potential PET-MAD and D3 (183 atoms): 198 s on 16 vCPUs (Intel Xeon).", "r²SCAN+rVV10 potentials and edges of a bulk crystal in our DFT code, 2 runs (3 to 6 atoms): 5 s each on 16 vCPUs (AMD EPYC).", "HSE06 band edges of a bulk crystal in our DFT code, 2 runs (3 to 6 atoms): 17 to 38 s each on 16 vCPUs (AMD EPYC, Intel Xeon).", "r²SCAN+rVV10 relaxation of a slab in our DFT code, 3 runs (84 to 183 atoms): 109 to 2,863 s each on 16 vCPUs (AMD EPYC, Intel Xeon).", "r²SCAN+rVV10 single point of a slab in our DFT code, 3 runs (84 to 183 atoms): 139 to 1,169 s each on 16 vCPUs (AMD EPYC, Intel Xeon)."]}